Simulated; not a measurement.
{"formula": "Ba3Ag9Ga2", "space_group": "Immm", "property": "Bader charges", "method": {"name": "r²SCAN, with Bader's analysis of the density", "program": "our DFT code", "known_error": "In our tests on over 100 crystals, our DFT code's and VASP's mean charges of an element differed by 0.01 e in the median, and by about 0.3 e at most, in perchlorates, where our DFT code's match a calculation with all the electrons."}, "notes": ["Sites are numbered by element in the order of the structure's list, and are given only where an element's atoms differ by 0.05 e or more.", "A Bader charge is not an oxidation state: in a salt it's usually smaller, and in an alloy it also counts how the atoms share the space.", "Our own script averages the atoms' charges, and gives any maximum of the density on a bond between two like atoms of a non-metal or metalloid to those atoms.", "Electrons between the atoms, as in an electride, count as an atom's unless the density has a maximum there."], "values": {"mean_charges_e": {"Ba": 1.25, "Ag": -0.41, "Ga": -0.02}, "charges_of_unlike_sites_e": {"Ag1": -0.31, "Ag2": -0.36, "Ag3": -0.49}, "mean_basin_volumes_Å3": {"Ba": 26.6, "Ag": 24.0, "Ga": 20.6}}, "structure": {"cell": {"a": 4.804, "b": 10.377, "c": 13.52}, "sites": [["Ba", "2a", 0, 0, 0], ["Ba", "4i", 0, 0, 0.3085], ["Ag", "2d", 0.5, 0, 0.5], ["Ag", "8l", 0, 0.2804, 0.1182], ["Ag", "8l", 0, 0.3519, 0.3285], ["Ga", "4h", 0, 0.2231, 0.5]], "relaxed_in": "r²SCAN", "starting_structure": "a guess, made by putting other elements into a known structure and scaling its cell"}, "ground_state": {"method": "r²SCAN", "program": "our DFT code", "energy_above_hull_meV_per_atom": 78, "magnetic_order": "none"}, "run_times": {"this_property": ["Our DFT code, r²SCAN single point with Bader charges (14 atoms, 288 k-points): 20 s on 16 vCPUs (AMD EPYC)."]}}